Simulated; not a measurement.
{"series": "Pairs of La on a site of Hf with a defect on a site of O in polar Hf0.5Zr0.5O2 with its cations ordered, at the charge 0", "what_changes": "the partner", "about": "These values are gathered from the members' own records, and the series may have further members that aren't given here. A pair of members is compared in the methods that have both. The methods disagree on it if two put it in opposite orders, each by more than any stated margin, and it's otherwise too close to tell if one is within that margin. Signs are counted likewise. A percentage is null where the mean size is within the margin. Agreement between methods doesn't show that they're right.", "quantities": [{"quantity": "the relaxation volume, in Å³", "methods_and_checks": ["Plane-wave PAW DFT, from supercells' stresses, with each method on its own lattice. Against measurements, and as a share of their mean size, HSE06 missed the volumes of 12 dopants in Si, Ge, GaAs and diamond by 20% on average, the pressure shifts of 16 levels in Si, Ge, GaAs and InP by 19%, and the traceless dipoles of 6 defects in Si and diamond by 26%, with every clear sign right. Most of those levels' shifts are largely the band's own. No other host was checked, and so no oxide or nitride."], "members": [{"member": "F on a site of O", "HSE06": 13.7, "DD-r²SCAN": 13.7, "r²SCAN": 13.9}, {"member": "N on a site of O", "HSE06": 14.4, "DD-r²SCAN": 14.5, "r²SCAN": 14.7}, {"member": "a vacancy of O", "HSE06": 9.1, "DD-r²SCAN": 9.2, "r²SCAN": 9.3}], "agreement": {"margin": 0.7, "all methods": {"on_each_member's_sign": {"agree": 3, "disagree": 0}, "on_each_pair's_order": {"agree": 2, "disagree": 0, "too_close_to_tell": 1}}, "DD-r²SCAN against HSE06": {"on_each_member's_sign": {"agree": 3, "disagree": 0}, "on_each_pair's_order": {"agree": 2, "disagree": 0, "too_close_to_tell": 1}, "mean_difference": 0.0667, "mean_absolute_difference_as_percent_of_the_mean_size": 0.5, "mean_absolute_difference_in_changes_between_members_as_percent_of_their_mean_size": 1.9}, "r²SCAN against HSE06": {"on_each_member's_sign": {"agree": 3, "disagree": 0}, "on_each_pair's_order": {"agree": 2, "disagree": 0, "too_close_to_tell": 1}, "mean_difference": 0.233, "mean_absolute_difference_as_percent_of_the_mean_size": 1.9, "mean_absolute_difference_in_changes_between_members_as_percent_of_their_mean_size": 1.9}}}]}